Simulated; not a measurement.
{"series": "Wet etching by OH⁻, with 3 further water molecules: Si–NHSiH₃, with NH₂ or SiH₃ on the centre", "what_changes": "the number of SiH₃ groups on the centre", "about": "These values are gathered from the members' own records, and the series may have further members that aren't given here. A pair of members is compared in the methods that have both. The methods disagree on it if two put it in opposite orders, each by more than any stated margin, and it's otherwise too close to tell if one is within that margin. Signs are counted likewise. A percentage is null where the mean size is within the margin. Agreement between methods doesn't show that they're right.", "quantities": [{"quantity": "the free-energy barrier at 25 °C, in kJ/mol, as the largest rise from the separate reactants, their complex or an intermediate", "methods_and_checks": ["Each cluster is a free molecule, whose name gives the bond that breaks after a dash, or as atoms 1 and 2 of its SMILES, and one step's rate isn't a film's etch rate. The functionals' values are def2-TZVPD single points by PySCF 2.15.1, in SMD water unless another continuum is named, on B3LYP-D4's structures, which a learned potential proposed, and with B3LYP-D4's vibrations. Any CCSD(T) is Psi4 1.11's DLPNO, with MP2's correction to the basis limit and ωB97M-V's solvation. The separate reactants are the cluster alone, and the etchant with its waters, each at 1 mol/L but for water, which is pure. Every method's barrier is along the path whose top is the lowest found by ωB97M-V, though it may start from a minimum beside that path, and every method's highest free energy is on that same path, which needn't be the lowest by the other methods. These calculations missed their check against measurements. ωB97M-V's barriers are 13 kJ/mol (17%) off on average for molecules in water, and order 49 of 53 clearly different pairs rightly, but its differences are about as far off as the measured ones are large. Against films' etch rates it's 27 kJ/mol (30%) off for Si, Ge and their compounds, and 44 (54%) too low for metals' oxides. It orders only 24 of 35 clear pairs of films rightly, and wrongly makes nitride faster than silica in dilute HF, and Ge slower than Si in H₂O₂.", "Water's own path also runs in such a bath, so a barrier above water's doesn't mean that this etchant slows the step."], "members": [{"member": "Si(NH₂)₃–NHSiH₃", "note": "Associative.", "ωB97M-V": 66.9, "PBE0-D3(BJ)": 67.7, "r²SCAN-D4": 61.2, "LC-ωPBE-D3(BJ)": 69.7, "CCSD(T)": 69.2, "ωB97M-V in C-PCM": 77.7}, {"member": "Si(SiH₃)(NH₂)₂–NHSiH₃", "note": "Associative.", "ωB97M-V": 50.5, "PBE0-D3(BJ)": 53.2, "r²SCAN-D4": 45.8, "LC-ωPBE-D3(BJ)": 56.4, "ωB97M-V in C-PCM": 55.2}, {"member": "Si(SiH₃)₂(NH₂)–NHSiH₃", "note": "Associative.", "ωB97M-V": 54.0, "PBE0-D3(BJ)": 60.5, "r²SCAN-D4": 47.1, "LC-ωPBE-D3(BJ)": 66.1, "ωB97M-V in C-PCM": 48.3}, {"member": "Si(SiH₃)₃–NHSiH₃", "note": "Associative.", "ωB97M-V": 59.9, "PBE0-D3(BJ)": 65.3, "r²SCAN-D4": 57.0, "LC-ωPBE-D3(BJ)": 65.3, "ωB97M-V in C-PCM": 60.7}], "agreement": {"margin": 4.0, "all methods": {"on_each_member's_sign": {"agree": 4, "disagree": 0}, "on_each_pair's_order": {"agree": 2, "disagree": 1, "too_close_to_tell": 3}}, "PBE0-D3(BJ) against ωB97M-V": {"on_each_member's_sign": {"agree": 4, "disagree": 0}, "on_each_pair's_order": {"agree": 4, "disagree": 0, "too_close_to_tell": 2}, "mean_difference": 3.85, "mean_absolute_difference_as_percent_of_the_mean_size": 6.7, "mean_absolute_difference_in_changes_between_members_as_percent_of_their_mean_size": 35.9}, "r²SCAN-D4 against ωB97M-V": {"on_each_member's_sign": {"agree": 4, "disagree": 0}, "on_each_pair's_order": {"agree": 5, "disagree": 0, "too_close_to_tell": 1}, "mean_difference": -5.05, "mean_absolute_difference_as_percent_of_the_mean_size": 8.7, "mean_absolute_difference_in_changes_between_members_as_percent_of_their_mean_size": 23.6}, "LC-ωPBE-D3(BJ) against ωB97M-V": {"on_each_member's_sign": {"agree": 4, "disagree": 0}, "on_each_pair's_order": {"agree": 3, "disagree": 0, "too_close_to_tell": 3}, "mean_difference": 6.55, "mean_absolute_difference_as_percent_of_the_mean_size": 11.3, "mean_absolute_difference_in_changes_between_members_as_percent_of_their_mean_size": 51.5}, "ωB97M-V in C-PCM against ωB97M-V": {"on_each_member's_sign": {"agree": 4, "disagree": 0}, "on_each_pair's_order": {"agree": 5, "disagree": 0, "too_close_to_tell": 1}, "mean_difference": 2.65, "mean_absolute_difference_as_percent_of_the_mean_size": 9.5, "mean_absolute_difference_in_changes_between_members_as_percent_of_their_mean_size": 96.9}}}, {"quantity": "the path's highest free energy above the separate reactants at 25 °C, in kJ/mol", "methods_and_checks": ["Each cluster is a free molecule, whose name gives the bond that breaks after a dash, or as atoms 1 and 2 of its SMILES, and one step's rate isn't a film's etch rate. The functionals' values are def2-TZVPD single points by PySCF 2.15.1, in SMD water unless another continuum is named, on B3LYP-D4's structures, which a learned potential proposed, and with B3LYP-D4's vibrations. Any CCSD(T) is Psi4 1.11's DLPNO, with MP2's correction to the basis limit and ωB97M-V's solvation. The separate reactants are the cluster alone, and the etchant with its waters, each at 1 mol/L but for water, which is pure. Every method's barrier is along the path whose top is the lowest found by ωB97M-V, though it may start from a minimum beside that path, and every method's highest free energy is on that same path, which needn't be the lowest by the other methods. These calculations missed their check against measurements. ωB97M-V's barriers are 13 kJ/mol (17%) off on average for molecules in water, and order 49 of 53 clearly different pairs rightly, but its differences are about as far off as the measured ones are large. Against films' etch rates it's 27 kJ/mol (30%) off for Si, Ge and their compounds, and 44 (54%) too low for metals' oxides. It orders only 24 of 35 clear pairs of films rightly, and wrongly makes nitride faster than silica in dilute HF, and Ge slower than Si in H₂O₂.", "Water's own path also runs in such a bath, so a barrier above water's doesn't mean that this etchant slows the step."], "members": [{"member": "Si(NH₂)₃–NHSiH₃", "ωB97M-V": 66.9, "PBE0-D3(BJ)": 67.7, "r²SCAN-D4": 61.2, "LC-ωPBE-D3(BJ)": 69.7, "CCSD(T)": 69.2, "ωB97M-V in C-PCM": 77.7}, {"member": "Si(SiH₃)(NH₂)₂–NHSiH₃", "ωB97M-V": 50.5, "PBE0-D3(BJ)": 53.2, "r²SCAN-D4": 45.8, "LC-ωPBE-D3(BJ)": 56.4, "ωB97M-V in C-PCM": 55.2}, {"member": "Si(SiH₃)₂(NH₂)–NHSiH₃", "ωB97M-V": 54.0, "PBE0-D3(BJ)": 60.5, "r²SCAN-D4": 47.1, "LC-ωPBE-D3(BJ)": 66.1, "ωB97M-V in C-PCM": 48.3}, {"member": "Si(SiH₃)₃–NHSiH₃", "ωB97M-V": 59.9, "PBE0-D3(BJ)": 65.3, "r²SCAN-D4": 57.0, "LC-ωPBE-D3(BJ)": 65.3, "ωB97M-V in C-PCM": 60.7}], "agreement": {"margin": 4.0, "all methods": {"on_each_member's_sign": {"agree": 4, "disagree": 0}, "on_each_pair's_order": {"agree": 2, "disagree": 1, "too_close_to_tell": 3}}, "PBE0-D3(BJ) against ωB97M-V": {"on_each_member's_sign": {"agree": 4, "disagree": 0}, "on_each_pair's_order": {"agree": 4, "disagree": 0, "too_close_to_tell": 2}, "mean_difference": 3.85, "mean_absolute_difference_as_percent_of_the_mean_size": 6.7, "mean_absolute_difference_in_changes_between_members_as_percent_of_their_mean_size": 35.9}, "r²SCAN-D4 against ωB97M-V": {"on_each_member's_sign": {"agree": 4, "disagree": 0}, "on_each_pair's_order": {"agree": 5, "disagree": 0, "too_close_to_tell": 1}, "mean_difference": -5.05, "mean_absolute_difference_as_percent_of_the_mean_size": 8.7, "mean_absolute_difference_in_changes_between_members_as_percent_of_their_mean_size": 23.6}, "LC-ωPBE-D3(BJ) against ωB97M-V": {"on_each_member's_sign": {"agree": 4, "disagree": 0}, "on_each_pair's_order": {"agree": 3, "disagree": 0, "too_close_to_tell": 3}, "mean_difference": 6.55, "mean_absolute_difference_as_percent_of_the_mean_size": 11.3, "mean_absolute_difference_in_changes_between_members_as_percent_of_their_mean_size": 51.5}, "ωB97M-V in C-PCM against ωB97M-V": {"on_each_member's_sign": {"agree": 4, "disagree": 0}, "on_each_pair's_order": {"agree": 5, "disagree": 0, "too_close_to_tell": 1}, "mean_difference": 2.65, "mean_absolute_difference_as_percent_of_the_mean_size": 9.5, "mean_absolute_difference_in_changes_between_members_as_percent_of_their_mean_size": 96.9}}}]}